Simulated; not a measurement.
{"formula": "SrIn2N2", "space_group": "P6_3/mmc", "property": "Seebeck coefficient against doping and temperature", "of": {"carriers": "electrons"}, "method": {"name": "Boltzmann equation at a constant relaxation time, on HSE06's bands with spin–orbit coupling, as our own script fitted them to its levels and r²SCAN's", "program": "The DFT code and BoltzTraP2 26.3.1", "known_error": "In our tests on 16 doped crystals with gaps under 1 eV in r²SCAN, it missed 66 measured coefficients by 20 μV/K in the median, and nine in ten by under 70. Our checks add no k-points between the lines that a note describes, so a value can occasionally be off by several times what they show, above all where many bands cross near an edge, as in a supercell."}, "notes": ["Each mass is that of one parabolic band with as many electrons and the same conductivity or Seebeck coefficient.", "The values without an axis are for grains of all orientations side by side.", "While one sign of carrier conducts, the coefficient depends on how the relaxation time changes with energy, and not on its length. The second set of values has scattering in proportion to the density of states, which in doped crystals missed measurements by more, nearly always falling short, and sometimes had the wrong sign.", "The highest power factor is sought among the dopings of 10¹⁷ to 10²¹ per cm³ that give the coefficient the carriers' own sign, and leave the Fermi level within 0.5 eV of the gap.", "Doping only moves the Fermi level in the static crystal's bands, which is crude at 10²¹ per cm³. Phonon drag and polarons are left out, and whether the crystal can be so doped or so heated isn't calculated."], "caution": "Some of these results are doubtful; see the notes after them.", "values": {"net_doping_per_cm3": [1e+18, 1e+19, 1e+20, 1e+21], "seebeck_coefficient_microvolt_per_K": {"300 K": [-242, -87, -23, null], "600 K": [-332, -153, -47, null], "900 K": [-389, -202, -71, null]}, "seebeck_coefficient_with_scattering_by_density_of_states_microvolt_per_K": {"300 K": [-195, -52, -4, null], "600 K": [-278, -103, -12, null], "900 K": [-329, -144, -23, null]}, "seebeck_coefficient_by_axis_microvolt_per_K": {"a": {"300 K": [-243, -88, -24, null], "600 K": [-334, -155, -49, null], "900 K": [-391, -204, -72, null]}, "c": {"300 K": [-241, -85, -20, null], "600 K": [-330, -151, -45, null], "900 K": [-386, -200, -70, null]}}, "conductivity_over_relaxation_time_1e18_per_ohm_m_s": {"300 K": [0.2, 1.8, 13, null], "600 K": [0.18, 1.7, 13, null], "900 K": [0.17, 1.6, 12, null]}, "conductivity_over_relaxation_time_by_axis_1e18_per_ohm_m_s": {"a": {"300 K": [0.16, 1.5, 11, null], "600 K": [0.15, 1.4, 11, null], "900 K": [0.14, 1.4, 11, null]}, "c": {"300 K": [0.27, 2.4, 16, null], "600 K": [0.25, 2.3, 16, null], "900 K": [0.23, 2.1, 16, null]}}, "undoped_seebeck_coefficient_microvolt_per_K": {"600 K": -481, "900 K": -352}, "undoped_seebeck_coefficient_with_scattering_by_density_of_states_microvolt_per_K": {"600 K": -921, "900 K": -616}, "undoped_seebeck_coefficient_by_axis_microvolt_per_K": {"a": {"600 K": -838, "900 K": -573}, "c": {"600 K": -181, "900 K": -152}}, "undoped_conductivity_over_relaxation_time_1e18_per_ohm_m_s": {"600 K": 9.1e-05, "900 K": 0.0059}, "undoped_conductivity_over_relaxation_time_by_axis_1e18_per_ohm_m_s": {"a": {"600 K": 6.2e-05, "900 K": 0.0042}, "c": {"600 K": 0.00015, "900 K": 0.0093}}, "undoped_carriers_of_each_sign_per_cm3": {"600 K": 380000000000000.0, "900 K": 2.7e+16}, "fermi_level_above_the_conduction_band_bottom_eV": {"300 K": [0.0, 0.11, 0.44, null], "600 K": [-0.07, 0.09, 0.43, null], "900 K": [-0.15, 0.05, 0.42, null]}, "conductivity_mass_in_electron_masses": {"300 K": [0.14, 0.15, 0.22, null], "600 K": [0.15, 0.16, 0.22, null], "900 K": [0.17, 0.17, 0.23, null]}, "seebeck_mass_in_electron_masses": {"300 K": [0.14, 0.14, 0.16, null], "600 K": [0.14, 0.15, 0.17, null], "900 K": [0.15, 0.15, 0.18, null]}, "highest_power_factor_over_relaxation_time_1e10_W_per_m_K2_s": {"300 K": 1.5, "600 K": 4.1, "900 K": 7.3}, "doping_at_that_power_factor_per_cm3": {"300 K": 4e+18, "600 K": 1e+19, "900 K": 3e+19}, "seebeck_coefficient_at_that_power_factor_microvolt_per_K": {"300 K": -134, "600 K": -134, "900 K": -136}, "gap_of_these_bands_eV": 1.12}, "structure": {"cell": {"a": 3.51, "c": 16.485}, "sites": [["Sr", "2a", 0, 0, 0], ["In", "4f", "1/3", "2/3", 0.1652], ["N", "4f", "1/3", "2/3", 0.6019]], "relaxed_in": "r²SCAN", "starting_structure": "a guess, made by putting other elements into another crystal's structure, and relaxing or resizing it with learned potentials"}, "ground_state": {"method": "r²SCAN", "program": "dft", "energy_above_hull_meV_per_atom": 0, "magnetic_order": "none"}, "notes_on_the_results": {"notes": ["The bands are r²SCAN's, corrected by a fit to HSE06's own levels at 43 k-points. Near the edges the fit misses a point that is left out of it by about 2 meV, on average.", "The bands have a gap of 1.12 eV, against a gap of 0.62 eV in r²SCAN with spin–orbit coupling.", "The sums count the calculated bands' states within 1.2 eV of the band edges, with BoltzTraP2's limit on the Fermi function's argument (fd._FD_XMAX) set to 60. For the second set, our script finds the mean squared velocity at each energy in bins of 0.005 meV, on up to eight randomly shifted k-meshes.", "BoltzTraP2 interpolated the bands from 210 k-points that symmetry leaves distinct, and misses further points near the edges by about 1 meV. The crystal's lattice planes lie up to 16.5 Å apart, so each k-point near a band edge was put on a line of 12 across the zone, at right angles to those planes. As a check, the sums were repeated with lines of half as many, and with a Fourier series that is smoother from one line to the next, each time with other random shifts. That changes the given tables of Seebeck coefficients and conductivities by 4% or less, with a coefficient's size taken as at least 86 μV/K and at most 500.", "The undoped values hang on the gap, and the coefficient above all on the assumption that electrons and holes have the same relaxation time. At 600 and 900 K they hold only for a perfect crystal, since a real one's defects can outnumber so few carriers. At 300 K so few carriers cross the gap that they aren't given.", "A null Seebeck coefficient at one doping is where the Fermi level would lie over 0.5 eV beyond the gap, which wasn't calculated.", "The remaining notes are on the crystal's structure and ground state.", "At its size, the gap in r²SCAN is typically 20 to 40% too narrow, by our tests, and can be under half the real one."]}, "run_times": {"this_property": ["r²SCAN+SOC single point with band energies, 3 runs (10 atoms, 128 k-points): from 12 s (bands at 20 k-points) to 16 s (bands at 32 k-points) on 16 vCPUs (Intel Xeon), summing to 43 s.", "r²SCAN+SOC single point with band energies, 2 runs (10 atoms, 128 k-points): 25 s (bands at 3 k-points) and 27 s (bands at 5 k-points) on 4 vCPUs (Intel Xeon).", "Gaussian-process model of a hybrid's correction to the bands, 3 runs: 1 to 2 s each on 4 vCPUs (AMD EPYC), summing to 5 s.", "HSE06+SOC single point with band energies, 2 runs (10 atoms, 25 k-points, light settings): 76 s (bands at 17 k-points) and 3.0 min (bands at 21 k-points) on 16 vCPUs (Intel Xeon).", "r²SCAN+SOC single point with band energies (10 atoms, 128 k-points, bands at 149 k-points): 23 s on 16 vCPUs (Intel Xeon).", "BoltzTraP2, band interpolation and Boltzmann transport, 3 runs (10 atoms, 8 bands): from 20 s to 22 s (both of those: 210 irreducible k-points) on 4 vCPUs (Intel Xeon), summing to 63 s.", "Together these used 94 vCPU-minutes."]}}